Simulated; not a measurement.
{"formula": "ScTaNi4Al2", "space_group": "P4/mmm", "property": "orbital make-up of the electronic states", "method": {"name": "r²SCAN, with Löwdin's projections of the states", "program": "our DFT code", "known_error": "In our tests on 61 crystals, our DFT code and VASP agreed within 0.05 eV on a centre and 1 point on a share nine times in ten, but another choice of orbitals often changes a share by 10 to 60% of itself, and typically moves a centre by 0.1 eV, or by 0.3 for an early metal's d and 0.7 for a metal's p."}, "notes": ["Our DFT code projects the states on free atoms' orbitals, made orthogonal by Löwdin's method, and our own script averages over energy, so counts and shares are approximate.", "A shell's centre is the mean energy of the middle 80% of its filled states, over all its element's atoms, and its marks are the means around their 10% and 90% points. Its count includes its share of the bonds, so a formally empty shell has one too.", "Energies are from the Fermi level, and states are counted down to −12 eV, or −17 for Sc 3d, Ta 5d and Al 3p. A shell may have gaps between its marks, so its centre is a mean and needn't be a level. Weight in a distant band can pull a mark far out, and the centre too.", "Densities of states are of both spins, and are converged to about 5%, except beside narrow peaks and in dips. Those at the Fermi level are averaged over about 0.1 eV, so beside a steep edge they take in its tail.", "The rest of the states lies in shells that aren't named, such as most elements' outer s, or in no orbital, as between the atoms. Most metals' empty p shells aren't projected on, so their neighbours' counts and shares take in part of that weight.", "The d shell of Sc is wide enough to take in part of the neighbours' states, so its weight in the filled states and at the Fermi level can be too high.", "These states are calculated without spin–orbit coupling, which would split Ta 5d."], "structure": {"cell": {"a": 4.24, "c": 5.954}, "sites": [["Sc", "1a", 0, 0, 0], ["Ta", "1d", 0.5, 0.5, 0.5], ["Ni", "4i", 0, 0.5, 0.2671], ["Al", "1b", 0, 0, 0.5], ["Al", "1c", 0.5, 0.5, 0]], "relaxed_in": "r²SCAN", "starting_structure": "a guess, made by putting other elements into another crystal's structure, and relaxing or resizing it with learned potentials"}, "values": {"filled_shells": {"Sc 3d": {"electrons_per_atom": 2.0, "centre_eV": -2.63, "lower_mark_eV": -5.4, "upper_mark_eV": -0.6}, "Ta 5d": {"electrons_per_atom": 4.1, "centre_eV": -3.3, "lower_mark_eV": -5.6, "upper_mark_eV": -0.7}, "Ni 3d": {"electrons_per_atom": 8.9, "centre_eV": -2.32, "lower_mark_eV": -3.7, "upper_mark_eV": -1.0}, "Al 3p": {"electrons_per_atom": 2.7, "centre_eV": -3.47, "lower_mark_eV": -6.2, "upper_mark_eV": -0.8}}, "states_at_the_fermi_level_per_eV_per_atom": 0.63, "mean_states_per_eV_per_atom_in_ranges_from_the_fermi_level": {"−1.5 to 0 eV": 0.61, "−0.3 to 0 eV": 0.58, "0 to 0.3 eV": 0.61, "0 to 1.5 eV": 0.42}, "shares_at_the_fermi_level_percent": {"Ni 3d": 52, "Ta 5d": 17, "Al 3p": 13, "Sc 3d": 10, "the rest": 8}, "states_at_the_fermi_level_per_eV_per_atom_of_its_element": {"Sc 3d": 0.52, "Ta 5d": 0.84, "Ni 3d": 0.65, "Al 3p": 0.33}}, "ground_state": {"method": "r²SCAN", "program": "our DFT code", "energy_above_hull_meV_per_atom": 0, "magnetic_order": "none"}, "notes_on_the_results": {"notes": ["Within 1.5 eV of the Fermi level the density of states, per eV and atom and averaged over about 0.1 eV, is highest (1.21) at −0.70 eV. It stays above half of that from −0.88 to −0.23 eV. Within 1.5 eV of the Fermi level it is lowest (0.13) at −1.10 eV."]}, "run_times": {"this_property": ["Our DFT code, r²SCAN single point with density of states (8 atoms, 486 k-points, 2,816-point k-mesh for the density of states): 13 s on 16 vCPUs (AMD EPYC)."]}}